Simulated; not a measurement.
{"material": "Pnma TiSi(001) on F-43m ZnS(110)", "family": "metals on semiconductors and insulators", "design": {"substrate": "ZnS", "film": "TiSi", "fit": 1}, "method": "One abrupt interface between two stoichiometric slabs in vacuum, at 0 K, with the film strained to the substrate. Indices are on the axes of each space group's standard setting. Each crystal was relaxed beforehand in r²SCAN+rVV10 in VASP. The learned potential PET-MAD ranked its faces and endings, and with D3 chose the arrangement, and but for magnetic metals and some other magnets set the film's thinning and inner displacements and each slab's far face, which DFT holds as they are. r²SCAN+rVV10 in our DFT code (PAW, 480 eV, dipole correction) relaxed up to 6 Å on each side of the interface, and the same atoms of each slab alone, for up to three pairs of endings. The values are those of the pair with the highest work of separation less the cost of its two cuts, which is the potential's less what the bare slabs gain in DFT. Band edges are those of the unstrained bulk crystals in HSE06, plus any spin–orbit shift from r²SCAN in VASP, lined up by the atoms' potentials in each slab's middle, and followed to the interface along any field there.", "check_against_measurements": {"summary": "The barriers were compared with published measurements on 249 pairs, whatever face was measured and with a pair's two barriers related by its measured gap, and were 0.45 eV off for electrons and 0.53 for holes (root mean square), with the largest misses on wide gaps. Their differences between two substrates under one metal beat predicting none, though for electrons only narrowly without the gaps of over 5 eV, but those between two metals on one substrate didn't: they were 0.44 eV off against 0.38, though 70% of those measured at 0.2 eV or more had the right sign. The works were compared with those of 62 pairs, mostly from liquid drops on ceramics or glass and then raised by 28% (the median by which the solid metals' calculated surface energies exceed their liquids' measured surface tensions), and were 0.76 J/m² too high on average, most of all on nitrides, SiC and diamond, and their differences were worse than predicting none (1.04 against 0.54 J/m²). The dipole is unchecked. Where two metals' barriers were calculated to differ by 0.65 eV or more, the measured difference was typically a third of that, so a ranking of metals is the calculation's, and may not hold in real contacts. The 25 electron barriers that were calculated at 0.6 eV or less, with 1.5 eV or more for holes, were 0.5 eV too low on average. About a fifth of the library was added after this comparison: most of its magnets, ordered alloys and semimetals, every crystal of over 24 atoms, and those with Pr, Nd or a noble gas. Eleven electron barriers with those metals, seven of them Cr's, were then 0.77 eV off, or 0.43 without Cr on BN, which was 2.2 eV too low. Three more were stopped unfinished.", "properties": {"electron barrier": {"bar": "missed, with an error in a change of substrate of 0.63 eV, against a bar of 0.40 and 1.31 for predicting no change", "least_change_taken_as_resolved": "0.65 eV"}, "hole barrier": {"bar": "missed, with an error in a change of substrate of 0.80 eV, against a bar of 0.40 and 1.71 for predicting no change", "least_change_taken_as_resolved": "0.8 eV"}}, "failed": {"a barrier's change between two metals on one substrate": "an error of 0.44 eV, against a bar of 0.40 and 0.38 for predicting no change", "work of separation": "an error in a change of 1.04 J/m², against a bar of 0.45 and 0.54 for predicting no change"}}, "known_limit": "Against measurements of liquid metals on crystals with a gap, this method's works of separation did worse than predicting no change. They are those of ideal, clean faces, and can be many times the measured ones, above all on diamond, SiC and nitrides. Our DFT code often warns that a k-mesh, which is shifted off Γ, lacks the crystal's symmetry. For 107 bulk crystals with that warning, the HSE06 gaps were within 0.1 eV of VASP's. Its effect on the slabs is untested.", "warnings": ["Nothing tests how far the two crystals would react in time, or whether this interface could be grown. Other faces, endings or oxygen contents can give very different values."], "caution": "Some of these results are doubtful; see the notes after them.", "substrate": {"formula": "ZnS", "space_group": "F-43m", "lattice_lengths_A": [5.37, 5.37, 5.37], "face": "(110)", "cells_in_the_ending": 1, "outer_planes_before_relaxing": "ZnS, ZnS at 1.9 Å", "on_the_relaxed_bare_face": "each element's outermost atom lies at a depth of 0.0 Å for S and 0.6 Å for Zn", "hse06_gap_eV": 3.4, "r2scan_rvv10_gap_without_spin_orbit_coupling_eV": 2.7, "spin_orbit_coupling_included": true, "bare_ionisation_energy_eV": 6.79, "bare_electron_affinity_eV": 3.39}, "film": {"formula": "TiSi", "space_group": "Pnma", "lattice_lengths_A": [6.5, 3.627, 4.988], "face": "(001)", "cells_in_the_ending": 1, "outer_planes_before_relaxing": "TiSi, TiSi at 1.2 Å, TiSi at 2.5 Å", "on_the_relaxed_bare_face": "each element's outermost atom lies at a depth of 0.0 Å for Si and 0.1 Å for Ti", "note": "The lattice lengths are the unstrained crystal's, and the bare levels the strained film's.", "bare_work_function_eV": 4.0}, "fit": "5 cells of TiSi(001) on 6 of ZnS(110), with [100] along [1-1-2], in 122.4 Å² and 220 atoms; the film is strained by +2.6% and +1.2% in the plane and −0.8% along its normal", "values": {"electron_barrier_eV": 1.33, "hole_barrier_eV": 2.08, "work_of_separation_J_per_m2": 1.02, "shortest_distance_across_A": 2.21, "interface_dipole_eV": -0.72}, "standard_errors": {}, "definitions": {"electron_barrier_eV": "The substrate's conduction edge less the Fermi level.", "hole_barrier_eV": "The Fermi level less the substrate's valence edge.", "work_of_separation_J_per_m2": "The energy to part the interface into two relaxed slabs, with the film still strained.", "shortest_distance_across_A": "The shortest distance between an atom of the substrate and one of the film.", "interface_dipole_eV": "How far joining raises the film's levels against the substrate's, from where a common vacuum level puts them."}, "search": ["the learned potential PET-MAD, with D3's dispersion, relaxed 32 placings, and has a work of separation of 1.19 J/m² for this one", "ZnS ends, before relaxing and in one cell of its face, in ZnS, ZnS at 1.9 Å", "TiSi ends, before relaxing and in one cell of its face, in TiSi, TiSi at 1.2 Å, TiSi at 2.5 Å"], "other_endings": [], "bonding": "shortest distance across 2.21 Å (Si–S, the film's atom first); contacts within 1.17 times their covalent radii and 0.7 Å of both atoms' shortest: Si–S 1.6 per nm² at 2.21–2.29 Å, Ti–S 6.5 per nm² at 2.32–2.72 Å, Si–Zn 5.7 per nm² at 2.43–2.66 Å, Ti–Zn 8.2 per nm² at 2.60–3.08 Å", "structure": {"cell_A": [[3.798, 5.37, 0.0], [-15.19, 10.741, 0.0], [0.0, 0.0, 43.2]], "symbols": "Zn S Zn S Zn S Zn S Zn S Zn S Zn S Zn S Zn S Zn S Zn S Zn S Zn S Zn S Zn S Zn S Zn S Zn S Zn S Zn S Zn S Zn S Zn S Zn S Zn S Zn S Zn S Zn S Zn S Zn S Zn S Zn S Zn S Zn S Zn S Zn S Zn S Zn S Zn S Zn S Zn S Zn S Zn S Zn S Zn S Zn S Zn S Zn S Zn S Zn S Zn S Zn S Zn S Zn S Zn S Zn S Zn S Zn S Zn S Zn S Ti Si Si Ti Ti Si Si Ti Ti Si Si Ti Ti Si Si Ti Ti Si Si Ti Ti Si Si Ti Ti Si Si Ti Ti Si Si Ti Ti Si Si Ti Ti Si Si Ti Ti Si Si Ti Ti Si Si Ti Ti Si Si Ti Ti Si Si Ti Ti Si Si Ti Ti Si Si Ti Ti Si Si Ti Ti Si Si Ti Ti Si Si Ti Ti Si Si Ti Ti Si Si Ti Ti Si Si Ti Ti Si Si Ti Ti Si Si Ti Ti Si Si Ti", "substrate_atoms": 120, "positions_from_the_learned_potential_A": [[-9.5, 13.81, 7.19], [-11.39, 9.49, 6.63], [-11.39, 10.74, 8.57], [-9.49, 12.08, 8.67], [-9.49, 13.44, 10.57], [-11.39, 14.79, 10.53], [-11.39, 10.74, 12.45], [-9.49, 12.08, 12.45], [-9.49, 13.43, 14.34], [-11.39, 9.4, 14.34], [-11.39, 10.74, 16.24], [-9.49, 12.08, 16.24], [-9.49, 13.43, 18.14], [-11.39, 14.77, 18.14], [-11.43, 10.75, 20.04], [-9.46, 11.97, 19.95], [-9.43, 13.36, 21.71], [-11.28, 14.78, 21.74], [-11.18, 10.35, 24.08], [-9.71, 12.24, 23.76], [-5.7, 8.44, 7.19], [-3.8, 9.49, 6.63], [-3.8, 10.74, 8.57], [-5.7, 6.71, 8.67], [-5.7, 8.07, 10.57], [-7.59, 9.42, 10.53], [-3.8, 10.74, 12.45], [-5.7, 6.71, 12.45], [-5.7, 8.06, 14.34], [-3.8, 9.4, 14.34], [-3.8, 10.74, 16.24], [-5.7, 6.71, 16.24], [-5.7, 8.06, 18.14], [-7.6, 9.4, 18.14], [-7.6, 5.41, 19.98], [-5.68, 6.69, 20.05], [-5.72, 8.02, 21.93], [-7.73, 9.16, 22.02], [-4.22, 10.41, 23.72], [-5.4, 6.97, 24.03], [-9.5, 8.44, 7.19], [-7.6, 9.49, 6.63], [-7.59, 10.74, 8.57], [-9.49, 6.71, 8.67], [-9.49, 8.07, 10.57], [-11.39, 9.42, 10.53], [-7.6, 10.74, 12.45], [-5.7, 12.08, 12.45], [-9.49, 8.06, 14.34], [-7.6, 9.4, 14.34], [-7.6, 10.74, 16.24], [-5.7, 12.08, 16.24], [-9.49, 8.06, 18.14], [-11.39, 9.4, 18.14], [-7.61, 10.59, 20.13], [-5.76, 11.99, 19.95], [-9.63, 7.91, 21.83], [-11.4, 9.4, 21.95], [-7.67, 9.6, 24.36], [-6.2, 11.61, 23.4], [-1.9, 8.44, 7.19], [-3.8, 4.12, 6.63], [-3.8, 5.37, 8.57], [-1.9, 6.71, 8.67], [-1.9, 8.07, 10.57], [-3.8, 9.42, 10.53], [-3.8, 5.37, 12.45], [-1.9, 6.71, 12.45], [-1.9, 8.06, 14.34], [-3.8, 4.03, 14.34], [-3.8, 5.37, 16.24], [-1.9, 6.71, 16.24], [-1.9, 8.06, 18.14], [-3.8, 9.4, 18.14], [-3.74, 5.4, 20.02], [-1.86, 6.78, 20.06], [-1.75, 8.2, 21.9], [-3.79, 9.35, 21.8], [-3.49, 5.58, 23.86], [-1.84, 7.25, 23.97], [1.9, 3.07, 7.19], [-11.39, 14.86, 6.63], [-11.39, 16.11, 8.57], [-13.29, 12.08, 8.67], [1.9, 2.7, 10.57], [0.0, 4.05, 10.53], [-11.39, 16.11, 12.45], [-13.29, 12.08, 12.45], [1.9, 2.69, 14.34], [-11.39, 14.77, 14.34], [0.0, 0.0, 16.24], [-13.29, 12.08, 16.24], [1.9, 2.69, 18.14], [0.0, 4.03, 18.14], [0.03, 0.12, 19.95], [-13.27, 12.17, 20.13], [1.89, 2.93, 21.94], [-0.09, 4.09, 22.04], [-10.74, 14.4, 23.95], [2.06, 3.03, 24.39], [-1.9, 3.07, 7.19], [-0.0, 4.12, 6.63], [0.0, 5.37, 8.57], [-1.9, 1.34, 8.67], [-1.9, 2.7, 10.57], [-3.8, 4.05, 10.53], [-0.0, 5.37, 12.45], [1.9, 6.71, 12.45], [-1.9, 2.69, 14.34], [-0.0, 4.03, 14.34], [-0.0, 5.37, 16.24], [1.9, 6.71, 16.24], [-1.9, 2.69, 18.14], [-3.8, 4.03, 18.14], [-0.04, 5.36, 20.06], [1.87, 6.71, 20.06], [-1.89, 2.65, 21.97], [-3.66, 4.17, 21.99], [-0.12, 4.31, 24.48], [1.85, 6.56, 23.92], [-7.68, 8.79, 36.48], [-8.23, 11.24, 36.57], [-10.17, 8.5, 35.66], [-5.92, 11.28, 35.46], [-8.79, 10.45, 34.15], [-8.32, 7.88, 34.13], [-6.41, 10.58, 33.06], [-10.68, 7.78, 33.03], [-7.8, 8.63, 31.73], [-8.26, 11.2, 31.65], [-10.16, 8.51, 30.61], [-5.89, 11.32, 30.54], [-8.76, 10.45, 29.27], [-8.31, 7.9, 29.2], [-6.4, 10.58, 28.15], [-10.66, 7.79, 28.08], [-7.78, 8.58, 26.82], [-8.28, 11.15, 26.7], [-10.07, 8.65, 25.67], [-5.83, 11.48, 25.68], [-10.72, 10.94, 36.48], [-11.27, 13.39, 36.57], [-13.2, 10.65, 35.66], [-8.96, 13.43, 35.46], [-11.83, 12.6, 34.15], [-11.36, 10.03, 34.13], [-9.45, 12.73, 33.06], [-13.72, 9.92, 33.03], [-10.84, 10.78, 31.73], [-11.29, 13.35, 31.65], [-13.19, 10.66, 30.61], [-8.92, 13.48, 30.56], [-11.82, 12.61, 29.27], [-11.34, 10.05, 29.2], [-9.43, 12.71, 28.19], [-13.71, 9.92, 28.1], [-10.91, 10.78, 26.83], [-11.25, 13.34, 26.77], [-13.28, 10.59, 25.59], [-8.85, 13.44, 25.73], [1.43, 2.35, 36.48], [0.89, 4.8, 36.57], [-1.05, 2.05, 35.66], [3.19, 4.84, 35.46], [0.33, 4.0, 34.15], [0.79, 1.44, 34.13], [2.7, 4.14, 33.06], [-1.56, 1.33, 33.03], [1.31, 2.18, 31.73], [0.86, 4.75, 31.65], [-1.04, 2.07, 30.61], [3.22, 4.88, 30.55], [0.33, 4.01, 29.27], [0.81, 1.47, 29.15], [2.69, 4.12, 28.16], [-1.58, 1.33, 28.06], [1.37, 2.15, 26.65], [0.79, 4.77, 26.84], [-1.07, 2.23, 25.65], [3.06, 4.98, 25.7], [-1.6, 4.5, 36.48], [-2.15, 6.95, 36.57], [-4.09, 4.2, 35.66], [0.15, 6.99, 35.46], [-2.71, 6.15, 34.15], [-2.25, 3.59, 34.13], [-0.34, 6.29, 33.06], [-4.6, 3.48, 33.03], [-1.72, 4.33, 31.73], [-2.18, 6.9, 31.65], [-4.08, 4.22, 30.61], [0.19, 7.03, 30.57], [-2.72, 6.17, 29.3], [-2.24, 3.6, 29.19], [-0.37, 6.3, 28.22], [-4.64, 3.47, 28.14], [-1.76, 4.33, 26.81], [-2.24, 6.83, 26.82], [-4.03, 4.17, 25.77], [0.08, 7.02, 25.66], [-4.64, 6.65, 36.48], [-5.19, 9.1, 36.57], [-7.13, 6.35, 35.66], [-2.88, 9.13, 35.46], [-5.75, 8.3, 34.15], [-5.28, 5.74, 34.13], [-3.38, 8.44, 33.06], [-7.64, 5.63, 33.03], [-4.76, 6.48, 31.73], [-5.22, 9.05, 31.65], [-7.12, 6.36, 30.61], [-2.85, 9.18, 30.55], [-5.75, 8.32, 29.25], [-5.27, 5.77, 29.19], [-3.41, 8.44, 28.16], [-7.61, 5.64, 28.06], [-4.77, 6.45, 26.76], [-5.2, 9.07, 26.62], [-7.02, 6.35, 25.55], [-2.72, 9.02, 25.65]], "relaxed_positions_A": [[-9.5, 13.81, 7.19], [-11.39, 9.49, 6.63], [-11.39, 10.74, 8.57], [-9.49, 12.08, 8.67], [-9.49, 13.44, 10.57], [-11.39, 14.79, 10.53], [-11.39, 10.74, 12.45], [-9.49, 12.08, 12.45], [-9.49, 13.43, 14.34], [-11.39, 9.4, 14.34], [-11.39, 10.74, 16.24], [-9.49, 12.08, 16.24], [-9.49, 13.43, 18.14], [-11.39, 14.77, 18.14], [-11.44, 10.74, 20.06], [-9.47, 11.96, 19.95], [-9.45, 13.33, 21.73], [-11.29, 14.77, 21.74], [-11.18, 10.28, 24.1], [-9.72, 12.19, 23.79], [-5.7, 8.44, 7.19], [-3.8, 9.49, 6.63], [-3.8, 10.74, 8.57], [-5.7, 6.71, 8.67], [-5.7, 8.07, 10.57], [-7.59, 9.42, 10.53], [-3.8, 10.74, 12.45], [-5.7, 6.71, 12.45], [-5.7, 8.06, 14.34], [-3.8, 9.4, 14.34], [-3.8, 10.74, 16.24], [-5.7, 6.71, 16.24], [-5.7, 8.06, 18.14], [-7.6, 9.4, 18.14], [-7.6, 5.41, 19.99], [-5.68, 6.69, 20.03], [-5.74, 8.01, 21.94], [-7.74, 9.17, 22.01], [-4.21, 10.44, 23.73], [-5.54, 6.76, 23.9], [-9.5, 8.44, 7.19], [-7.6, 9.49, 6.63], [-7.59, 10.74, 8.57], [-9.49, 6.71, 8.67], [-9.49, 8.07, 10.57], [-11.39, 9.42, 10.53], [-7.6, 10.74, 12.45], [-5.7, 12.08, 12.45], [-9.49, 8.06, 14.34], [-7.6, 9.4, 14.34], [-7.6, 10.74, 16.24], [-5.7, 12.08, 16.24], [-9.49, 8.06, 18.14], [-11.39, 9.4, 18.14], [-7.61, 10.59, 20.13], [-5.77, 11.99, 19.94], [-9.63, 7.91, 21.83], [-11.43, 9.38, 21.95], [-7.74, 9.62, 24.37], [-6.18, 11.61, 23.4], [-1.9, 8.44, 7.19], [-3.8, 4.12, 6.63], [-3.8, 5.37, 8.57], [-1.9, 6.71, 8.67], [-1.9, 8.07, 10.57], [-3.8, 9.42, 10.53], [-3.8, 5.37, 12.45], [-1.9, 6.71, 12.45], [-1.9, 8.06, 14.34], [-3.8, 4.03, 14.34], [-3.8, 5.37, 16.24], [-1.9, 6.71, 16.24], [-1.9, 8.06, 18.14], [-3.8, 9.4, 18.14], [-3.74, 5.4, 20.03], [-1.87, 6.79, 20.07], [-1.77, 8.22, 21.92], [-3.82, 9.35, 21.8], [-3.48, 5.56, 23.9], [-1.92, 7.31, 24.0], [1.9, 3.07, 7.19], [-11.39, 14.86, 6.63], [-11.39, 16.11, 8.57], [-13.29, 12.08, 8.67], [1.9, 2.7, 10.57], [0.0, 4.05, 10.53], [-11.39, 16.11, 12.45], [-13.29, 12.08, 12.45], [1.9, 2.69, 14.34], [-11.39, 14.77, 14.34], [0.0, 0.0, 16.24], [-13.29, 12.08, 16.24], [1.9, 2.69, 18.14], [0.0, 4.03, 18.14], [0.03, 0.11, 19.97], [-13.28, 12.17, 20.12], [1.88, 2.95, 21.93], [-0.1, 4.11, 22.02], [-10.78, 14.33, 23.96], [2.03, 3.02, 24.39], [-1.9, 3.07, 7.19], [-0.0, 4.12, 6.63], [0.0, 5.37, 8.57], [-1.9, 1.34, 8.67], [-1.9, 2.7, 10.57], [-3.8, 4.05, 10.53], [0.0, 5.37, 12.45], [1.9, 6.71, 12.45], [-1.9, 2.69, 14.34], [0.0, 4.03, 14.34], [0.0, 5.37, 16.24], [1.9, 6.71, 16.24], [-1.9, 2.69, 18.14], [-3.8, 4.03, 18.14], [-0.04, 5.37, 20.06], [1.88, 6.71, 20.05], [-1.88, 2.65, 21.96], [-3.66, 4.16, 21.98], [-0.1, 4.31, 24.48], [1.87, 6.57, 23.9], [-7.67, 8.81, 36.53], [-8.22, 11.26, 36.62], [-10.15, 8.51, 35.71], [-5.91, 11.29, 35.51], [-8.78, 10.46, 34.2], [-8.31, 7.9, 34.18], [-6.4, 10.6, 33.12], [-10.67, 7.79, 33.08], [-7.79, 8.64, 31.78], [-8.24, 11.21, 31.71], [-10.14, 8.52, 30.66], [-5.89, 11.32, 30.58], [-8.75, 10.46, 29.29], [-8.29, 7.9, 29.21], [-6.39, 10.58, 28.16], [-10.65, 7.81, 28.1], [-7.78, 8.61, 26.85], [-8.25, 11.19, 26.72], [-10.05, 8.64, 25.69], [-5.79, 11.45, 25.68], [-10.71, 10.95, 36.53], [-11.25, 13.4, 36.62], [-13.19, 10.66, 35.71], [-8.95, 13.44, 35.51], [-11.81, 12.61, 34.2], [-11.35, 10.04, 34.18], [-9.44, 12.74, 33.12], [-13.7, 9.94, 33.08], [-10.83, 10.79, 31.78], [-11.28, 13.36, 31.71], [-13.18, 10.67, 30.66], [-8.92, 13.48, 30.61], [-11.8, 12.61, 29.31], [-11.34, 10.05, 29.24], [-9.42, 12.72, 28.22], [-13.68, 9.93, 28.14], [-10.92, 10.79, 26.86], [-11.22, 13.37, 26.8], [-13.29, 10.6, 25.61], [-8.83, 13.47, 25.74], [1.45, 2.36, 36.53], [0.9, 4.81, 36.62], [-1.04, 2.07, 35.71], [3.2, 4.85, 35.51], [0.34, 4.02, 34.2], [0.8, 1.45, 34.18], [2.71, 4.15, 33.12], [-1.55, 1.34, 33.08], [1.33, 2.2, 31.78], [0.87, 4.77, 31.71], [-1.03, 2.08, 30.66], [3.23, 4.89, 30.6], [0.34, 4.03, 29.31], [0.82, 1.47, 29.17], [2.71, 4.13, 28.21], [-1.57, 1.33, 28.11], [1.4, 2.16, 26.7], [0.84, 4.79, 26.87], [-1.07, 2.19, 25.68], [3.07, 4.95, 25.72], [-1.59, 4.51, 36.53], [-2.14, 6.96, 36.62], [-4.08, 4.21, 35.71], [0.17, 7.0, 35.51], [-2.7, 6.16, 34.2], [-2.23, 3.6, 34.18], [-0.33, 6.3, 33.12], [-4.59, 3.49, 33.08], [-1.71, 4.34, 31.78], [-2.17, 6.91, 31.71], [-4.07, 4.23, 30.66], [0.2, 7.04, 30.61], [-2.7, 6.19, 29.34], [-2.23, 3.61, 29.21], [-0.36, 6.31, 28.24], [-4.65, 3.47, 28.17], [-1.72, 4.34, 26.82], [-2.22, 6.86, 26.84], [-4.02, 4.18, 25.82], [0.09, 7.02, 25.67], [-4.63, 6.66, 36.53], [-5.18, 9.11, 36.62], [-7.12, 6.36, 35.71], [-2.87, 9.15, 35.51], [-5.74, 8.31, 34.2], [-5.27, 5.75, 34.18], [-3.36, 8.45, 33.12], [-7.63, 5.64, 33.08], [-4.75, 6.49, 31.78], [-5.21, 9.06, 31.71], [-7.11, 6.38, 30.66], [-2.84, 9.19, 30.6], [-5.73, 8.33, 29.29], [-5.26, 5.77, 29.21], [-3.41, 8.44, 28.2], [-7.6, 5.64, 28.1], [-4.77, 6.47, 26.8], [-5.19, 9.06, 26.61], [-7.03, 6.42, 25.6], [-2.72, 9.11, 25.68]], "largest_force_eV_per_A": 0.047}, "notes_on_the_results": {"warnings": ["The joined cell has rearranged, moving an atom of Zn in ZnS by 1.9 Å, and another search could end elsewhere.", "The crystals have begun to react or mix, and the values include that. These atoms have lost at least half of their shortest bonds to their own crystal, and are bonded to the other: 1 S of ZnS (from Zn to Si)."]}, "run_times": ["structure search with the learned potential PET-MAD and D3 (220 atoms): 342 s on 16 vCPUs (Intel Xeon).", "r²SCAN+rVV10 potentials and edges of a bulk crystal in our DFT code (2 atoms): 4 s on 16 vCPUs (AMD EPYC).", "HSE06 band edges of a bulk crystal in our DFT code (2 atoms): 9 s on 16 vCPUs (Intel Xeon).", "r²SCAN+rVV10 relaxation of a slab in our DFT code, 3 runs (100 to 220 atoms): 117 to 1,240 s each on 16 vCPUs (AMD EPYC).", "r²SCAN+rVV10 single point of a slab in our DFT code (220 atoms): 288 s on 60 vCPUs (Intel Xeon).", "r²SCAN+rVV10 single point of a slab in our DFT code, 2 runs (100 to 120 atoms): 104 to 145 s each on 16 vCPUs (AMD EPYC)."]}